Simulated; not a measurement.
{"formula": "La3In", "space_group": "P6_3/mmc", "property": "orbital make-up of the electronic states", "method": {"name": "r²SCAN, with Löwdin's projections of the states", "program": "our DFT code", "known_error": "In our tests on 61 crystals, our DFT code and VASP agreed within 0.05 eV on a centre and 1 point on a share nine times in ten, but another choice of orbitals often changes a share by 10 to 60% of itself, and typically moves a centre by 0.1 eV, or by 0.3 for an early metal's d and 0.7 for a metal's p."}, "notes": ["Our DFT code projects the states on free atoms' orbitals, made orthogonal by Löwdin's method, and our own script averages over energy, so counts and shares are approximate.", "A shell's centre is the mean energy of the middle 80% of its filled states, over all its element's atoms, and its marks are the means around their 10% and 90% points. Its count includes its share of the bonds, so a formally empty shell has one too.", "Energies are from the Fermi level, and states are counted down to −12 eV, or −17 for La 5d, In 5s and In 5p. A shell may have gaps between its marks, so its centre is a mean and needn't be a level. Weight in a distant band can pull a mark far out, and the centre too.", "Densities of states are of both spins, and are converged to about 5%, except beside narrow peaks and in dips. Those at the Fermi level are averaged over about 0.1 eV, so beside a steep edge they take in its tail.", "The rest of the states lies in shells that aren't named, such as most elements' outer s, or in no orbital, as between the atoms. Most metals' empty p shells aren't projected on, so their neighbours' counts and shares take in part of that weight.", "The d shell of La is wide enough to take in part of the neighbours' states, so its weight in the filled states and at the Fermi level can be too high.", "The f shell of La is empty in the free atom, so its count is mixed in from other states, and its weight in the filled states and at the Fermi level depends much on the projection.", "These states are calculated without spin–orbit coupling, which would split In 5p."], "caution": "The crystal's structure or ground state is in some doubt; see the notes after the results.", "structure": {"cell": {"a": 7.325, "c": 5.676}, "sites": [["La", "6h", 0.8204, 0.6408, 0.25], ["In", "2c", "1/3", "2/3", 0.25]], "relaxed_in": "r²SCAN", "starting_structure": "a guess, made by putting other elements into another crystal's structure, and relaxing or resizing it with learned potentials"}, "values": {"filled_shells": {"La 5d": {"electrons_per_atom": 2.3, "centre_eV": -1.12, "lower_mark_eV": -3.4, "upper_mark_eV": -0.2}, "La 4f": {"electrons_per_atom": 0.1, "centre_eV": -0.78, "lower_mark_eV": -2.2, "upper_mark_eV": -0.1}, "In 5s": {"electrons_per_atom": 1.1, "centre_eV": -5.3, "lower_mark_eV": -5.6, "upper_mark_eV": -4.8}, "In 5p": {"electrons_per_atom": 2.1, "centre_eV": -1.37, "lower_mark_eV": -2.1, "upper_mark_eV": -0.6}}, "states_at_the_fermi_level_per_eV_per_atom": 1.1, "mean_states_per_eV_per_atom_in_ranges_from_the_fermi_level": {"−1.5 to 0 eV": 1.2, "−0.3 to 0 eV": 1.08, "0 to 0.3 eV": 1.26, "0 to 1.5 eV": 1.49}, "shares_at_the_fermi_level_percent": {"La 5d": 77, "La 4f": 9, "In 5p": 6, "In 5s": 1, "the rest": 8}, "states_at_the_fermi_level_per_eV_per_atom_of_its_element": {"La 5d": 1.13, "La 4f": 0.13, "In 5s": 0.029, "In 5p": 0.27}}, "ground_state": {"method": "r²SCAN", "program": "our DFT code", "energy_above_hull_meV_per_atom": 0, "magnetic_order": "ferromagnetic", "kind_of_order_is_decided_in_this_method": false}, "notes_on_the_results": {"notes": ["Within 1.5 eV of the Fermi level the density of states, per eV and atom and averaged over about 0.1 eV, is highest (2.78) at the upper end of that range. Within 1.5 eV of the Fermi level it is lowest (0.85) at −0.40 eV.", "The remaining notes are on the crystal's structure and ground state.", "The magnetic order is undecided, since the lowest states are too close to rank with confidence. DFT often gives a metal weak moments that the real one lacks, so this one's may not be real."]}, "run_times": {"this_property": ["Our DFT code, r²SCAN single point with density of states (8 atoms, 6×6×6 k-mesh, 1,452-point k-mesh for the density of states, spin-polarised): 42 s on 16 vCPUs (AMD EPYC)."]}}